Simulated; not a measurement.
{"formula": "AuGeSb", "space_group": "C2", "property": "Bader charges", "method": {"name": "r²SCAN+rVV10, with Bader's analysis of the density", "program": "our DFT code", "known_error": "In our tests on over 100 crystals, our DFT code's and VASP's mean charges of an element differed by 0.01 e in the median, and by about 0.3 e at most, in perchlorates, where our DFT code's match a calculation with all the electrons."}, "notes": ["A Bader charge is not an oxidation state: in a salt it's usually smaller, and in an alloy it also counts how the atoms share the space.", "Our own script averages the atoms' charges, and gives any maximum of the density on a bond between two like atoms of a non-metal or metalloid to those atoms.", "Electrons between the atoms, as in an electride, count as an atom's unless the density has a maximum there.", "The values leave out spin–orbit coupling."], "caution": "The crystal's structure or ground state is in some doubt; see the notes after the results.", "structure": {"cell": {"a": 7.519, "b": 6.579, "c": 6.629, "beta": 117.12}, "sites": [["Au", "4c", 0.2473, 0, 0.2657], ["Ge", "4c", 0.1841, 0.8504, 0.5726], ["Sb", "4c", 0.2107, 0.6232, 0.0974]], "relaxed_in": "r²SCAN+rVV10", "starting_structure": "a guess, made by putting other elements into another crystal's structure, and relaxing or resizing it with learned potentials"}, "values": {"mean_charges_e": {"Au": -0.53, "Ge": 0.28, "Sb": 0.25}, "mean_basin_volumes_Å3": {"Au": 26.2, "Ge": 19.8, "Sb": 26.9}}, "ground_state": {"method": "r²SCAN+rVV10", "program": "our DFT code", "energy_above_hull_meV_per_atom": 7, "magnetic_order": "none"}, "notes_on_the_results": {"notes": ["The remaining notes are on the crystal's structure and ground state.", "The ground state's bands, in r²SCAN+rVV10, touch or overlap only slightly, and that functional can close a real gap."]}, "run_times": {"this_property": ["Our DFT code, r²SCAN+rVV10 single point with Bader charges (6 atoms, 600 k-points): 18 s on 16 vCPUs (AMD EPYC)."]}}